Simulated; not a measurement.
{"material": "amorphous Al₄₆Si₄₅Ta₉ oxide", "family": "silicate, aluminate and oxynitride glasses", "design": {"Al": 46, "Mg": 0, "Sr": 0, "La": 0, "Y": 0, "Sc": 0, "Ta": 9, "Ti": 0, "nitrogen": 0}, "nominal_atomic_percent": {"Al": 16.34, "Si": 15.99, "Ta": 3.2, "O": 64.48}, "method": "One small cell of this glass, which a learned potential quenched from the melt. r²SCAN in the DFT code relaxed the atoms without spin, in a cell whose volume the potential had set, and HSE06 was run on the result. A gap lies between a cell's highest filled and lowest empty levels at Γ, so tail and defect states count. The formation energy is from the elements' crystals and O₂ and N₂ molecules, with no correction. The quench is many orders of magnitude faster than any real melt's, and the glass has no hydrogen or pores, so a deposited film may be denser or lighter. This composition may crystallise or unmix when it is really melted.", "check_against_measurements": "None of these values has been checked against measurements.", "atoms_in_the_cell": {"Al": 13, "O": 53, "Si": 13, "Ta": 3}, "shows_crystalline_order": false, "formation_energy_ev_per_atom": -2.977, "r2scan_gap_ev": 3.792, "hse06_gap_ev": 5.03, "relaxation": {"converged": true, "steps": 7, "energy_change_ev": -0.129, "largest_force_left_ev_per_angstrom": 0.052}, "structure_from_the_learned_potential": {"cubic_cell_side_angstrom": 10.459, "positions_angstrom": {"Al": [[3.678, 5.611, 0.266], [10.426, 3.206, 4.885], [2.2, 2.468, 0.76], [0.049, 2.594, 9.203], [1.647, 8.477, 0.785], [8.436, 0.401, 9.554], [1.284, 6.069, 4.222], [1.571, 7.358, 7.296], [0.043, 8.721, 5.033], [5.437, 5.262, 8.632], [2.871, 3.461, 5.139], [6.493, 1.591, 1.489], [8.848, 7.656, 0.086]], "O": [[3.169, 1.594, 10.053], [4.274, 10.105, 3.956], [1.561, 3.298, 8.834], [2.66, 6.589, 3.277], [1.074, 7.309, 5.542], [1.58, 5.719, 7.843], [5.119, 1.077, 7.488], [10.354, 6.031, 3.173], [2.857, 7.265, 0.123], [4.99, 6.694, 9.632], [9.13, 3.578, 9.009], [4.456, 9.316, 9.65], [3.166, 7.852, 7.894], [3.015, 4.036, 1.138], [8.955, 8.944, 5.718], [4.623, 5.577, 1.922], [8.299, 1.392, 0.745], [0.342, 2.023, 6.13], [10.412, 2.562, 3.234], [8.32, 7.33, 1.758], [0.514, 8.716, 7.772], [6.689, 4.498, 9.511], [3.733, 4.713, 9.132], [6.788, 8.977, 4.036], [7.164, 7.014, 5.678], [1.597, 9.652, 9.979], [8.823, 3.627, 5.195], [3.843, 3.781, 3.774], [6.576, 9.667, 6.45], [8.71, 6.207, 9.61], [0.128, 7.621, 0.931], [10.178, 8.597, 3.347], [0.411, 2.504, 0.559], [1.332, 4.368, 4.819], [7.686, 0.944, 8.078], [6.87, 1.818, 5.604], [2.151, 9.304, 2.25], [2.501, 1.587, 2.276], [8.595, 4.26, 0.971], [4.926, 6.389, 4.539], [6.007, 0.069, 2.105], [5.582, 5.431, 6.96], [7.647, 2.473, 3.07], [3.178, 3.818, 6.777], [8.518, 9.202, 9.902], [2.668, 1.647, 5.131], [4.852, 8.072, 2.498], [6.497, 4.398, 4.707], [1.232, 10.145, 5.006], [1.918, 0.409, 7.555], [5.977, 1.247, 10.245], [5.398, 2.939, 1.755], [10.208, 0.787, 8.968]], "Si": [[7.408, 8.628, 5.491], [6.646, 0.789, 6.877], [4.286, 3.918, 2.271], [9.778, 7.347, 2.425], [5.555, 9.421, 3.129], [2.445, 4.393, 8.071], [0.892, 10.047, 8.607], [3.872, 7.855, 9.32], [6.098, 5.784, 5.497], [4.243, 6.724, 3.138], [8.263, 4.683, 9.821], [7.434, 3.055, 4.663], [1.512, 0.954, 6.087]], "Ta": [[9.264, 2.719, 1.778], [2.566, 0.179, 3.442], [4.568, 0.712, 9.273]]}}, "structure_relaxed_by_dft": {"cubic_cell_side_angstrom": 10.459, "positions_angstrom": {"Al": [[3.711, 5.635, 0.274], [10.421, 3.224, 4.884], [2.205, 2.483, 0.696], [0.044, 2.584, 9.193], [1.628, 8.479, 0.768], [8.433, 0.38, 9.536], [1.27, 6.059, 4.219], [1.548, 7.33, 7.3], [0.026, 8.713, 5.042], [5.469, 5.272, 8.639], [2.875, 3.458, 5.151], [6.509, 1.603, 1.531], [8.816, 7.652, 0.116]], "O": [[3.221, 1.605, 10.03], [4.261, 10.143, 3.892], [1.582, 3.289, 8.908], [2.669, 6.599, 3.305], [1.058, 7.298, 5.546], [1.559, 5.679, 7.831], [5.136, 1.11, 7.513], [10.361, 5.983, 3.147], [2.86, 7.275, 0.126], [5.005, 6.703, 9.652], [9.131, 3.575, 9.037], [4.488, 9.314, 9.638], [3.144, 7.829, 7.913], [3.005, 4.058, 1.128], [8.938, 8.992, 5.712], [4.641, 5.567, 1.933], [8.309, 1.386, 0.746], [0.329, 2.045, 6.144], [10.385, 2.556, 3.245], [8.32, 7.295, 1.78], [0.495, 8.697, 7.768], [6.69, 4.479, 9.548], [3.748, 4.726, 9.134], [6.766, 8.97, 4.042], [7.188, 7.024, 5.695], [1.597, 9.651, 9.956], [8.813, 3.639, 5.178], [3.839, 3.8, 3.779], [6.55, 9.677, 6.451], [8.692, 6.213, 9.615], [0.121, 7.621, 0.934], [10.186, 8.548, 3.36], [0.403, 2.475, 0.559], [1.344, 4.366, 4.843], [7.69, 0.944, 8.07], [6.87, 1.816, 5.588], [2.131, 9.343, 2.228], [2.537, 1.61, 2.237], [8.638, 4.281, 1.007], [4.946, 6.416, 4.553], [6.042, 0.044, 2.077], [5.588, 5.453, 6.967], [7.629, 2.473, 3.053], [3.179, 3.766, 6.802], [8.512, 9.196, 9.926], [2.64, 1.653, 5.094], [4.828, 8.08, 2.49], [6.491, 4.402, 4.719], [1.207, 10.16, 4.984], [1.89, 0.403, 7.524], [6.025, 1.242, 10.251], [5.356, 2.922, 1.742], [10.206, 0.783, 8.957]], "Si": [[7.395, 8.642, 5.502], [6.649, 0.797, 6.869], [4.262, 3.913, 2.268], [9.785, 7.311, 2.426], [5.561, 9.414, 3.102], [2.458, 4.377, 8.092], [0.882, 10.038, 8.579], [3.88, 7.858, 9.316], [6.119, 5.799, 5.506], [4.254, 6.72, 3.149], [8.269, 4.686, 9.839], [7.428, 3.061, 4.66], [1.489, 0.97, 6.062]], "Ta": [[9.268, 2.712, 1.769], [2.551, 0.206, 3.415], [4.622, 0.708, 9.284]]}}, "run_times": ["a learned potential's quench at 7 K/ps in LAMMPS, 4 melts to a run, 4 runs (399 to 400 atoms): 2,695 to 3,007 s each on 4 vCPUs (AMD EPYC, Intel Xeon).", "a learned potential's quench of 6 small cells in LAMMPS (82 atoms): 161 s on 4 vCPUs (AMD EPYC).", "r²SCAN relaxation, 6 runs (81 to 82 atoms): 21 to 63 s each on 16 vCPUs (AMD EPYC, Intel Xeon).", "r²SCAN single point, 6 runs (81 to 82 atoms): 7 to 10 s each on 16 vCPUs (AMD EPYC, Intel Xeon).", "HSE06 single point, 6 runs (81 to 82 atoms): 14 to 31 s each on 16 vCPUs (AMD EPYC, Intel Xeon)."]}